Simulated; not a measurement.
{"formula": "Sc5Sn3Si", "space_group": "P6_3/mcm", "property": "orbital make-up of the electronic states", "method": {"name": "r²SCAN, with Löwdin's projections of the states", "program": "our DFT code", "known_error": "In our tests on 61 crystals, our DFT code and VASP agreed within 0.05 eV on a centre and 1 point on a share nine times in ten, but another choice of orbitals often changes a share by 10 to 60% of itself, and typically moves a centre by 0.1 eV, or by 0.3 for an early metal's d and 0.7 for a metal's p."}, "notes": ["Our DFT code projects the states on free atoms' orbitals, made orthogonal by Löwdin's method, and our own script averages over energy, so counts and shares are approximate.", "A shell's centre is the mean energy of the middle 80% of its filled states, over all its element's atoms, and its marks are the means around their 10% and 90% points. Its count includes its share of the bonds, so a formally empty shell has one too.", "Energies are from the Fermi level, and states are counted down to −17 eV. A shell may have gaps between its marks, so its centre is a mean and needn't be a level. Weight in a distant band can pull a mark far out, and the centre too.", "Densities of states are of both spins, and are converged to about 5%, except beside narrow peaks and in dips. Those at the Fermi level are averaged over about 0.1 eV, so beside a steep edge they take in its tail.", "The rest of the states lies in shells that aren't named, such as most elements' outer s, or in no orbital, as between the atoms. Most metals' empty p shells aren't projected on, so their neighbours' counts and shares take in part of that weight.", "The d shell of Sc is wide enough to take in part of the neighbours' states, so its weight in the filled states and at the Fermi level can be too high.", "These states are calculated without spin–orbit coupling, which would split Sn 5p."], "caution": "The crystal's structure or ground state is in some doubt; see the notes after the results.", "structure": {"cell": {"a": 8.688, "c": 6.027}, "sites": [["Sc", "4d", "1/3", "2/3", 0], ["Sc", "6g", 0.2516, 0, 0.25], ["Sn", "6g", 0.6063, 0, 0.25], ["Si", "2b", 0, 0, 0]], "relaxed_in": "r²SCAN", "starting_structure": "a guess, made by putting other elements into another crystal's structure, and relaxing or resizing it with learned potentials"}, "values": {"filled_shells": {"Sc 3d": {"electrons_per_atom": 1.9, "centre_eV": -1.55, "lower_mark_eV": -5.3, "upper_mark_eV": -0.2}, "Sn 5s": {"electrons_per_atom": 1.4, "centre_eV": -7.49, "lower_mark_eV": -8.6, "upper_mark_eV": -4.9}, "Sn 5p": {"electrons_per_atom": 3.3, "centre_eV": -2.26, "lower_mark_eV": -4.4, "upper_mark_eV": -0.7}, "Si 3p": {"electrons_per_atom": 3.0, "centre_eV": -2.43, "lower_mark_eV": -5.3, "upper_mark_eV": -0.7}}, "states_at_the_fermi_level_per_eV_per_atom": 0.54, "mean_states_per_eV_per_atom_in_ranges_from_the_fermi_level": {"−1.5 to 0 eV": 0.64, "−0.3 to 0 eV": 0.79, "0 to 0.3 eV": 0.4, "0 to 1.5 eV": 0.6}, "shares_at_the_fermi_level_percent": {"Sc 3d": 73, "Sn 5p": 16, "Si 3p": 5, "the rest": 5}, "states_at_the_fermi_level_per_eV_per_atom_of_its_element": {"Sc 3d": 0.71, "Sn 5s": 0.007, "Sn 5p": 0.26, "Si 3p": 0.25}}, "ground_state": {"method": "r²SCAN", "program": "our DFT code", "energy_above_hull_meV_per_atom": 0, "magnetic_order": "antiferromagnetic"}, "notes_on_the_results": {"notes": ["Within 1.5 eV of the Fermi level the density of states, per eV and atom and averaged over about 0.1 eV, is highest (0.92) at +0.50 eV. Within 1.5 eV of the Fermi level it is lowest (0.37) at +0.20 eV.", "The remaining notes are on the crystal's structure and ground state.", "DFT often gives a metal weak moments that the real one lacks, so this one's may not be real."]}, "run_times": {"this_property": ["Our DFT code, r²SCAN single point with density of states (36 atoms, 72 k-points, 440-point k-mesh for the density of states, spin-polarised): 4.5 min on 16 vCPUs (AMD EPYC)."]}}